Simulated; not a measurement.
{"property": "how strain changes a point defect's energies", "host": "zinc-blende InP", "formula": "InP", "defect": "Be on a site of In paired with Si on a site of In", "symbol": "Be_In–Si_In", "method": "Plane-wave PAW DFT, in a supercell of 256 sites with one k-point away from Γ, Gaussian smearing of 0.01 eV and no symmetry, at 0 K and without vibrations, dispersion or spin–orbit coupling. Each charge starts from its own lowest site, structure and spin, which a search of many sites, rebonded shapes and random moves had found in r²SCAN and HSE06, without strain and with an older build. HSE06 relaxed the atoms to 0.005 eV/Å without strain, and to 0.01 at each strain of the series. DD-r²SCAN and r²SCAN each moved the atoms again, without strain. Each method has its own lattice and elastic constants, and its cutoff's middle is 390 eV in HSE06, 450 eV in DD-r²SCAN and 450 eV in r²SCAN. DD-r²SCAN is a dielectric-dependent global hybrid on r²SCAN, whose 10.3% of exact exchange is the inverse of r²SCAN's optical permittivity. Each relaxed cell was searched for lower electronic states. A strained one starts from the unstrained structure and magnetic order, so another form may come lower under strain. Dipoles come from the stress less the perfect supercell's, averaged over the defect's own symmetry.", "known_error": "Against measurements, and as a share of their mean size, HSE06 missed the volumes of 12 dopants in Si, Ge, GaAs and diamond by 20% on average, the pressure shifts of 16 levels in Si, Ge, GaAs and InP by 19%, and the traceless dipoles of 6 defects in Si and diamond by 26%, with every clear sign right. Most of those levels' shifts are largely the band's own. No other host was checked, and so no oxide or nitride.", "definitions": "Strain and stress are positive in tension. The conventional cell's a lies along x and its b in the plane of x and y, and tensors are listed as xx, yy, zz, yz, xz and xy. The elastic dipole is minus the formation energy's slope in the strain, with the atoms' chemical potentials fixed. The relaxation volume is that energy's slope in the pressure, where 1 Å³ is 6.24 meV/GPa. It's the crystal's change of volume at a fixed number of sites. An atom's listed neighbours are only its nearest, and may leave out bonds that are over about a tenth longer. Under biaxial strain the crystal is a film on the named plane with a free face, and under uniaxial stress a bar along the named direction with free sides, both by linear elasticity. Slopes are for the printed orientation under each equivalent plane or direction. The series takes at each sign the one that lowers the energy most, as if the defect could turn.", "notes": [], "host_crystal": {"space_group": "F-43m", "a_b_c_Å": {"HSE06": [5.902, 5.902, 5.902], "DD-r²SCAN": [5.892, 5.892, 5.892], "r²SCAN": [5.907, 5.907, 5.907]}, "volume_per_atom_Å3": {"HSE06": 25.7, "DD-r²SCAN": 25.57, "r²SCAN": 25.76}, "bulk_modulus_GPa": {"HSE06": 69, "DD-r²SCAN": 71, "r²SCAN": 68}, "elastic_constants_in_HSE06_GPa": {"C11": 100, "C12": 54, "C44": 47}, "band_gap_eV": {"HSE06": 1.36, "DD-r²SCAN": 1.53, "r²SCAN": 1.03}, "gap_under_pressure_meV_per_GPa": {"HSE06": 88.5, "DD-r²SCAN": 87.7, "r²SCAN": 85.5}}, "states": [{"charge": 0, "net_spin_μB": 0, "structure_in_HSE06": {"point_group_within_0.04_Å": "m", "in_words": "One Be has 4 P at 2.23 to 2.38 Å, and lies on a site of In, which in the perfect crystal has 4 neighbours at a mean 2.56 Å. One Si has 4 P at 2.31 to 2.33 Å, and lies on a site of In, which in the perfect crystal has 4 neighbours at a mean 2.56 Å. The host's other largest moves are P by 0.35 Å.", "nearest_atoms_Å": ["Be 0.03 1.43 1.43", "Si -0.03 -1.43 -1.43", "P 1.28 2.77 0.16", "P 1.28 0.16 2.77", "P -1.32 2.72 2.72", "P 1.31 -2.80 -0.15", "P 1.31 -0.15 -2.80", "P -1.20 -0.01 -0.01", "P -1.35 -2.78 -2.78"]}, "Bader_charges_and_volumes_in_HSE06": "Be +1.58 e and 2.9 Å³; Si +1.88 e and 10.9 Å³; the perfect host's In +0.99 e and 21.4 Å³; the perfect host's P -0.99 e and 30.0 Å³", "elastic_dipole_eV": {"HSE06": [-17.7, -18.2, -18.2, 0.0, 0.2, 0.2], "DD-r²SCAN": [-17.7, -18.2, -18.2, 0.0, 0.2, 0.2], "r²SCAN": [-17.3, -17.8, -17.8, 0.0, 0.2, 0.2]}, "relaxation_volume_Å3": {"HSE06": -41.7, "DD-r²SCAN": -40.6, "r²SCAN": -41.4}, "slopes_of_the_formation_energy": {"meV_per_%_of_biaxial_strain": {"(0 0 1), (0 1 0)": {"HSE06": 165, "DD-r²SCAN": 161, "r²SCAN": 157}, "(1 0 0)": {"HSE06": 174, "DD-r²SCAN": 170, "r²SCAN": 166}}, "meV_per_%_of_strain_under_uniaxial_stress": {"[1 1 0], [1 0 1]": {"HSE06": 80, "DD-r²SCAN": 78, "r²SCAN": 76}, "[1 -1 0], [1 0 -1]": {"HSE06": 83, "DD-r²SCAN": 82, "r²SCAN": 80}, "[0 1 1], [0 1 -1]": {"HSE06": 86, "DD-r²SCAN": 84, "r²SCAN": 82}}}}], "agreement_of_the_methods": "Each of the defect's volumes and slopes has 3 methods. Of the 6 that aren't close to zero, they agree on every sign, and their range is a median 4% of the largest size.", "series_in_HSE06": {"hydrostatic_pressure": {"volume_change_%": [-1.5, 0.0, 1.5], "pressure_GPa": [1.08, 0.0, -1.0], "band_gap_eV": [1.456, 1.364, 1.272], "charge_0": {"change_in_formation_energy_meV": [-278, 0, 264], "mean_distance_from_Be_to_its_4_nearest_P_Å": [2.263, 2.281, 2.299], "mean_distance_from_Si_to_its_4_nearest_P_Å": [2.306, 2.317, 2.328]}}, "biaxial_strain_on_(0 0 1)_unless_another_is_named": {"strain_%": [-2.0, -1.0, 0.0, 1.0, 2.0], "stress_GPa": [-2.05, -0.99, 0.0, 0.94, 1.82], "volume_change_per_unit_strain": 0.93, "band_gap_eV": [1.398, 1.384, 1.364, 1.24, 1.119], "charge_0": {"plane": ["(1 0 0)", "(1 0 0)", null, "(0 0 1)", "(0 0 1)"], "change_in_formation_energy_meV": [-355, -176, 0, 164, 324], "mean_distance_from_Be_to_its_4_nearest_P_Å": [2.255, 2.268, 2.281, 2.291, 2.302], "mean_distance_from_Si_to_its_4_nearest_P_Å": [2.303, 2.31, 2.317, 2.324, 2.33]}}, "uniaxial_stress_along_[1 1 0]_unless_another_is_named": {"strain_%": [-1.0, 0.0, 1.0], "stress_GPa": [-0.97, 0.0, 0.94], "volume_change_per_unit_strain": 0.46, "band_gap_eV": [1.339, 1.364, 1.302], "charge_0": {"direction": ["[0 1 1]", null, "[1 1 0]"], "change_in_formation_energy_meV": [-87, 0, 79], "mean_distance_from_Be_to_its_4_nearest_P_Å": [2.273, 2.281, 2.287], "mean_distance_from_Si_to_its_4_nearest_P_Å": [2.314, 2.317, 2.32]}}}, "run_times": ["HSE06 relaxation and search for lower states of the perfect supercell, in the DFT code (256 atoms): 72 s on one H200.", "HSE06 relaxation and search for lower states, in the DFT code (256 atoms): 74 s on one H100.", "HSE06 relaxations and searches for lower states under strain of the perfect supercell, in the DFT code, 5 runs (256 atoms): 112 to 225 s each on one H200.", "HSE06 relaxations and searches for lower states under strain, in the DFT code (256 atoms): 517 s on one H100.", "DD-r²SCAN relaxation and search for lower states of the perfect supercell, in the DFT code (256 atoms): 83 s on one H200.", "DD-r²SCAN relaxation and search for lower states, in the DFT code (256 atoms): 99 s on one H100.", "r²SCAN relaxation and search for lower states of the perfect supercell, in the DFT code (256 atoms): 167 s on 32 vCPUs (AMD EPYC).", "r²SCAN relaxation and search for lower states, in the DFT code (256 atoms): 331 s on 32 vCPUs (Intel Xeon 6975P-C)."]}